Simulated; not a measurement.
{"material": "I4/mcm Ta₂Ni(211) on I4/mmm Ba₂PbO₄(001)", "family": "metals on semiconductors and insulators", "design": {"substrate": "Ba2PbO4", "film": "Ta2Ni", "fit": 1}, "method": "One abrupt interface between two stoichiometric slabs in vacuum, at 0 K, with the film strained to the substrate. Each crystal was relaxed beforehand in r²SCAN+rVV10 in VASP. The learned potential PET-MAD ranked its faces and endings, and with D3 chose the arrangement, and but for a ferromagnet set the film's thinning and inner displacements and each slab's far face, which DFT holds as they are. r²SCAN+rVV10 in our DFT code (PAW, 480 eV, dipole correction) relaxed up to 6 Å on each side of the interface, and the same atoms of each slab alone, for up to three pairs of endings. The values are those of the pair with the highest work of separation less what its two cuts cost in the potential. Band edges are those of the unstrained bulk crystals in HSE06, plus any spin–orbit shift from r²SCAN in VASP, lined up by the atoms' potentials in each slab's middle, and followed to the interface along any field there.", "check_against_measurements": {"summary": "The barriers were compared with published measurements on 249 pairs, whatever face was measured and with a pair's two barriers related by its measured gap, and were 0.45 eV off for electrons and 0.53 for holes (root mean square), with the largest misses on wide gaps. Their differences between two substrates under one metal beat predicting none, though for electrons only narrowly without the gaps of over 5 eV, but those between two metals on one substrate didn't: they were 0.44 eV off against 0.38, though 70% of those measured at 0.2 eV or more had the right sign. The works were compared with those of 62 pairs, mostly from liquid drops on ceramics or glass and then raised by 28% (the median by which the solid metals' calculated surface energies exceed their liquids' measured surface tensions), and were 0.76 J/m² too high on average, most of all on nitrides, SiC and diamond, and their differences were worse than predicting none (1.04 against 0.54 J/m²). The dipole is unchecked. Where two metals' barriers were calculated to differ by 0.65 eV or more, the measured difference was typically a third of that, so a ranking of metals is the calculation's, and may not hold in real contacts. The 25 electron barriers that were calculated at 0.6 eV or less, with 1.5 eV or more for holes, were 0.5 eV too low on average. About a fifth of the library was added after this comparison: most of its magnets, ordered alloys and semimetals, every crystal of over 24 atoms, and those with Pr, Nd or a noble gas. Eleven electron barriers with those metals, seven of them Cr's, were then 0.77 eV off, or 0.43 without Cr on BN, which was 2.2 eV too low. Three more were stopped unfinished.", "properties": {"electron barrier": {"bar": "missed, with an error in a change of substrate of 0.63 eV, against a bar of 0.40 and 1.31 for predicting no change", "least_change_taken_as_resolved": "0.65 eV"}, "hole barrier": {"bar": "missed, with an error in a change of substrate of 0.80 eV, against a bar of 0.40 and 1.71 for predicting no change", "least_change_taken_as_resolved": "0.8 eV"}}, "failed": {"a barrier's change between two metals on one substrate": "an error of 0.44 eV, against a bar of 0.40 and 0.38 for predicting no change", "work of separation": "an error in a change of 1.04 J/m², against a bar of 0.45 and 0.54 for predicting no change"}}, "warnings": ["Nothing tests whether the two crystals would react, or whether this interface could be grown. Other faces, endings or oxygen contents can give very different values."], "caution": "Some of these results are doubtful; see the notes after them.", "substrate": {"formula": "Ba2PbO4", "space_group": "I4/mmm", "lattice_lengths_A": [4.31, 4.31, 13.245], "face": "(001)", "cells_in_the_ending": 1, "outer_planes_before_relaxing": "BaO, PbO₂ at 2.2 Å", "hse06_gap_eV": 2.41, "spin_orbit_coupling_included": true, "bare_ionisation_energy_eV": 4.84, "bare_electron_affinity_eV": 2.43}, "film": {"formula": "Ta2Ni", "space_group": "I4/mcm", "lattice_lengths_A": [6.167, 6.167, 4.831], "face": "(211)", "cells_in_the_ending": 1, "outer_planes_before_relaxing": "Ta, Ta₂ at 0.4 Å, TaNi at 0.9 Å, TaNi at 2.3 Å", "bare_work_function_eV": 4.23}, "fit": "2 cells of Ta₂Ni(211) on 4 of Ba₂PbO₄(001), with [11-3] along [010], in 74.3 Å² and 144 atoms; the film is strained by +2.0% and −5.0% in the plane and +2.0% along its normal", "values": {"electron_barrier_eV": -0.38, "hole_barrier_eV": 2.79, "work_of_separation_J_per_m2": 3.11, "shortest_distance_across_A": 1.87, "interface_dipole_eV": 2.17}, "standard_errors": {"electron_barrier_eV": 0.38, "hole_barrier_eV": 0.38}, "definitions": {"electron_barrier_eV": "The substrate's conduction edge less the Fermi level.", "hole_barrier_eV": "The Fermi level less the substrate's valence edge.", "work_of_separation_J_per_m2": "The energy to part the interface into two relaxed slabs, with the film still strained.", "shortest_distance_across_A": "The shortest distance between an atom of the substrate and one of the film.", "interface_dipole_eV": "How far joining raises the film's levels against the substrate's, from where a common vacuum level puts them.", "standard_errors": "Rough allowances for tied endings, a field in a slab or charge in r²SCAN's bands. They aren't statistical, and leave out the method's own error."}, "search": ["the learned potential PET-MAD, with D3's dispersion, relaxed 30 placings of 3 pairs of endings, and has a work of separation of 3.43 J/m² for this one", "Ba₂PbO₄ ends, before relaxing and in one cell of its face, in BaO, PbO₂ at 2.2 Å", "Ta₂Ni ends, before relaxing and in one cell of its face, in Ta, Ta₂ at 0.4 Å, TaNi at 0.9 Å, TaNi at 2.3 Å"], "other_endings": ["in the same DFT with Ta₂Ni ending in TaNi, Ta₂ at 0.6 Å, TaNi at 1.1 Å, TaNi at 2.5 Å, which ranks 0.15 J/m² behind: electron barrier −0.28 eV, hole barrier 2.69 eV, dipole +2.38 eV and work of separation 2.78 J/m²", "in the same DFT with Ta₂Ni ending in Ni, TaNi at 1.3 Å, Ta₂ at 1.8 Å, TaNi at 2.3 Å, which ranks 0.59 J/m² behind: electron barrier −0.22 eV, hole barrier 2.63 eV, dipole +2.10 eV and work of separation 2.54 J/m²"], "bonding": "shortest distance across 1.87 Å (Ta–O, the film's atom first); contacts within 1.17 times their covalent radii and 0.7 Å of both atoms' shortest: Ta–O 9.4 per nm² at 1.87–2.13 Å, Ni–Ba 1.3 per nm² at 3.70 Å, Ta–Ba 1.3 per nm² at 3.71 Å", "structure": {"cell_A": [[-8.621, 0.0, 0.0], [-4.31, -8.621, 0.0], [0.0, 0.0, 46.08]], "symbols": "O Ba Pb O O Ba O O Ba Pb O O Ba O O Ba Pb O O Ba O O Ba Pb O O Ba O O Ba Pb O O Ba O O Ba Pb O O Ba O O Ba Pb O O Ba O O Ba Pb O O Ba O O Ba Pb O O Ba O O Ba Pb O O Ba O O Ba Pb O O Ba O O Ba Pb O O Ba O Ni Ni Ta Ta Ta Ta Ni Ni Ta Ta Ta Ta Ni Ni Ta Ta Ta Ta Ni Ni Ta Ta Ta Ta Ni Ni Ta Ta Ta Ta Ni Ni Ta Ta Ta Ta Ni Ni Ta Ta Ta Ta Ni Ni Ta Ta Ta Ta Ni Ni Ta Ta Ta Ta Ni Ni Ta Ta Ta Ta", "substrate_atoms": 84, "positions_from_the_learned_potential_A": [[-8.63, -4.31, 7.14], [-6.47, -2.16, 7.35], [-8.62, -8.62, 9.26], [-6.47, -0.0, 9.25], [-4.32, -2.15, 9.25], [-6.47, -2.16, 11.19], [-8.62, -8.61, 11.42], [-6.47, -2.16, 13.72], [-4.31, -0.0, 13.96], [-6.47, -2.16, 15.88], [-4.31, -2.16, 15.88], [-6.47, -0.0, 15.88], [-8.62, -4.31, 17.8], [-6.47, -2.16, 18.04], [-8.54, -4.43, 20.38], [-6.47, -2.16, 20.49], [-8.58, -4.32, 22.56], [-6.44, -4.31, 22.99], [-8.57, -2.15, 23.08], [-6.49, -2.05, 24.71], [-4.41, -0.97, 26.65], [-4.32, -4.31, 7.14], [-2.16, -2.16, 7.35], [-4.31, -8.62, 9.26], [-2.16, -0.0, 9.25], [-8.63, -2.15, 9.25], [-2.16, -2.16, 11.19], [-4.31, -8.61, 11.42], [-2.16, -2.16, 13.72], [-0.0, -0.0, 13.96], [-2.16, -2.16, 15.88], [-8.62, -2.16, 15.88], [-2.16, -0.0, 15.88], [-4.31, -4.31, 17.8], [-2.16, -2.16, 18.04], [-4.36, -3.89, 20.31], [-2.16, -2.16, 20.5], [-4.35, -4.24, 22.45], [-2.19, -4.29, 22.78], [-4.34, -2.18, 23.19], [-2.1, -2.23, 24.52], [-12.6, -8.26, 25.5], [-8.63, -8.62, 7.14], [-6.47, -6.47, 7.35], [-4.31, -4.31, 9.26], [-6.47, -4.31, 9.25], [-4.32, -6.46, 9.25], [-6.47, -6.47, 11.19], [-4.31, -4.3, 11.42], [-6.47, -6.47, 13.72], [-4.31, -4.31, 13.96], [-6.47, -6.47, 15.88], [-4.31, -6.47, 15.88], [-6.47, -4.31, 15.88], [-8.62, -8.62, 17.8], [-6.47, -6.47, 18.04], [-8.61, -8.54, 20.39], [-6.54, -6.48, 20.53], [-4.31, -0.03, 22.57], [-2.11, -0.09, 22.88], [-8.61, -6.48, 23.04], [-6.31, -6.55, 24.47], [-4.39, -4.93, 25.34], [-4.32, -8.62, 7.14], [-10.78, -6.47, 7.35], [-8.62, -4.31, 9.26], [-2.16, -4.31, 9.25], [-8.63, -6.46, 9.25], [-10.78, -6.47, 11.19], [-8.62, -4.3, 11.42], [-10.78, -6.47, 13.72], [-8.62, -4.31, 13.96], [-10.78, -6.47, 15.88], [-8.62, -6.47, 15.88], [-2.16, -4.31, 15.88], [-12.93, -8.62, 17.8], [-10.78, -6.47, 18.04], [-8.63, -0.38, 20.29], [-10.68, -6.46, 20.56], [-8.6, -0.05, 22.42], [-10.79, -8.57, 22.88], [-4.33, -6.45, 22.28], [-10.9, -6.41, 24.52], [-8.88, -3.85, 26.36], [-8.64, -0.44, 38.94], [-8.61, -4.47, 37.97], [-2.09, -0.85, 37.59], [-7.11, -6.42, 37.29], [-7.99, -2.11, 37.26], [-2.15, -3.4, 36.89], [-8.59, -8.39, 36.86], [-6.52, -8.09, 35.52], [-8.65, -4.47, 35.33], [-9.35, -1.49, 34.98], [-3.7, -1.42, 34.86], [-6.55, -2.74, 34.55], [-2.25, -3.44, 34.3], [-8.75, -3.11, 33.12], [-6.61, -8.13, 32.9], [-5.15, -0.81, 32.59], [-8.1, -0.77, 32.42], [-2.33, -2.06, 32.11], [-6.65, -2.76, 31.88], [-6.68, -6.74, 30.72], [-8.85, -3.15, 30.45], [-0.92, -0.14, 30.12], [-3.88, -0.07, 30.08], [-6.75, -1.4, 29.56], [-2.44, -2.15, 29.49], [-8.98, -1.74, 28.24], [-6.73, -6.73, 28.21], [-7.45, -3.91, 27.75], [-10.32, -3.9, 27.73], [-2.56, -0.67, 27.56], [-10.8, -4.75, 38.94], [-6.45, -0.16, 37.97], [-4.25, -5.16, 37.59], [-4.96, -2.11, 37.29], [-10.14, -6.42, 37.26], [-4.31, -7.71, 36.89], [-6.44, -4.08, 36.86], [-4.36, -3.78, 35.52], [-6.5, -0.16, 35.33], [-11.5, -5.8, 34.98], [-5.85, -5.73, 34.86], [-8.7, -7.05, 34.55], [-4.4, -7.75, 34.3], [-10.91, -7.42, 33.12], [-4.46, -3.82, 32.9], [-7.3, -5.11, 32.59], [-10.25, -5.07, 32.45], [-4.47, -6.38, 32.11], [-8.8, -7.07, 31.91], [-4.54, -2.43, 30.69], [-11.01, -7.47, 30.48], [-3.09, -4.48, 30.18], [-6.03, -4.4, 30.06], [-8.91, -5.71, 29.64], [-4.57, -6.44, 29.46], [-11.15, -6.16, 28.18], [-4.68, -2.47, 28.12], [-9.62, -8.11, 27.88], [-4.09, -8.08, 27.33], [-4.6, -4.99, 27.18]], "relaxed_positions_A": [[-8.63, -4.31, 7.14], [-6.47, -2.16, 7.35], [-8.62, -8.62, 9.26], [-6.47, -0.0, 9.25], [-4.32, -2.15, 9.25], [-6.47, -2.16, 11.19], [-8.62, -8.61, 11.42], [-6.47, -2.16, 13.72], [-4.31, 0.0, 13.96], [-6.47, -2.16, 15.88], [-4.31, -2.16, 15.88], [-6.47, 0.0, 15.88], [-8.62, -4.31, 17.8], [-6.47, -2.16, 18.04], [-8.55, -4.38, 20.38], [-6.47, -2.16, 20.55], [-8.59, -4.29, 22.56], [-6.44, -4.3, 22.92], [-8.58, -2.12, 23.0], [-6.51, -2.02, 24.71], [-4.43, -0.98, 26.57], [-4.32, -4.31, 7.14], [-2.16, -2.16, 7.35], [-4.31, -8.62, 9.26], [-2.16, -0.0, 9.25], [-8.63, -2.15, 9.25], [-2.16, -2.16, 11.19], [-4.31, -8.61, 11.42], [-2.16, -2.16, 13.72], [0.0, 0.0, 13.96], [-2.16, -2.16, 15.88], [-8.62, -2.16, 15.88], [-2.16, 0.0, 15.88], [-4.31, -4.31, 17.8], [-2.16, -2.16, 18.04], [-4.37, -3.94, 20.31], [-2.18, -2.15, 20.53], [-4.35, -4.27, 22.46], [-2.2, -4.3, 22.76], [-4.35, -2.2, 23.1], [-2.12, -2.26, 24.53], [-12.52, -8.33, 25.45], [-8.63, -8.62, 7.14], [-6.47, -6.47, 7.35], [-4.31, -4.31, 9.26], [-6.47, -4.31, 9.25], [-4.32, -6.46, 9.25], [-6.47, -6.47, 11.19], [-4.31, -4.3, 11.42], [-6.47, -6.47, 13.72], [-4.31, -4.31, 13.96], [-6.47, -6.47, 15.88], [-4.31, -6.47, 15.88], [-6.47, -4.31, 15.88], [-8.62, -8.62, 17.8], [-6.47, -6.47, 18.04], [-8.55, -8.61, 20.41], [-6.56, -6.47, 20.57], [-4.3, -0.04, 22.6], [-2.1, -0.1, 22.89], [-8.59, -6.47, 22.84], [-6.32, -6.53, 24.45], [-4.33, -4.94, 25.27], [-4.32, -8.62, 7.14], [-10.78, -6.47, 7.35], [-8.62, -4.31, 9.26], [-2.16, -4.31, 9.25], [-8.63, -6.46, 9.25], [-10.78, -6.47, 11.19], [-8.62, -4.3, 11.42], [-10.78, -6.47, 13.72], [-8.62, -4.31, 13.96], [-10.78, -6.47, 15.88], [-8.62, -6.47, 15.88], [-2.16, -4.31, 15.88], [-12.93, -8.62, 17.8], [-10.78, -6.47, 18.04], [-8.66, -0.35, 20.29], [-10.67, -6.46, 20.62], [-8.61, -0.03, 22.42], [-10.8, -8.56, 22.73], [-4.34, -6.46, 22.29], [-10.85, -6.42, 24.52], [-8.9, -3.7, 26.37], [-8.61, -0.42, 38.95], [-8.58, -4.44, 37.98], [-2.07, -0.83, 37.6], [-7.08, -6.4, 37.29], [-7.96, -2.09, 37.27], [-2.12, -3.37, 36.9], [-8.57, -8.36, 36.86], [-6.49, -8.06, 35.52], [-8.62, -4.45, 35.34], [-9.32, -1.46, 34.98], [-3.67, -1.39, 34.86], [-6.52, -2.71, 34.55], [-2.22, -3.42, 34.3], [-8.72, -3.08, 33.12], [-6.58, -8.1, 32.9], [-5.14, -0.8, 32.57], [-8.08, -0.76, 32.41], [-2.32, -2.04, 32.08], [-6.64, -2.75, 31.86], [-6.68, -6.75, 30.72], [-8.87, -3.18, 30.45], [-0.92, -0.15, 30.08], [-3.89, -0.06, 30.01], [-6.79, -1.44, 29.5], [-2.46, -2.16, 29.48], [-9.01, -1.75, 28.2], [-6.74, -6.73, 28.13], [-7.44, -3.93, 27.72], [-10.36, -3.9, 27.76], [-2.59, -0.65, 27.51], [-10.77, -4.73, 38.95], [-6.42, -0.13, 37.98], [-4.22, -5.14, 37.6], [-4.93, -2.08, 37.29], [-10.11, -6.4, 37.27], [-4.28, -7.68, 36.9], [-6.41, -4.05, 36.86], [-4.33, -3.75, 35.52], [-6.47, -0.14, 35.34], [-11.48, -5.77, 34.98], [-5.82, -5.7, 34.86], [-8.67, -7.02, 34.55], [-4.37, -7.73, 34.3], [-10.88, -7.39, 33.12], [-4.43, -3.79, 32.9], [-7.28, -5.09, 32.58], [-10.21, -5.06, 32.44], [-4.46, -6.36, 32.09], [-8.79, -7.06, 31.88], [-4.54, -2.42, 30.67], [-11.0, -7.48, 30.45], [-3.1, -4.48, 30.17], [-6.01, -4.41, 30.02], [-8.89, -5.71, 29.58], [-4.57, -6.45, 29.45], [-11.15, -6.17, 28.2], [-4.68, -2.49, 28.06], [-9.59, -8.11, 27.79], [-4.09, -8.07, 27.29], [-4.61, -5.01, 27.14]], "largest_force_eV_per_A": 0.062}, "notes_on_the_results": {"known_limit": "The crystals have begun to react or mix, which the values include, where atoms have lost at least half of their shortest bonds to their own crystal and are bonded to the other: 4 O of Ba₂PbO₄ (from Pb to Ta). Against measurements of liquid metals on crystals with a gap, this method's works of separation did worse than predicting no change. They are those of ideal, clean faces, and can be many times the measured ones, above all on diamond, SiC and nitrides. Where a line on other endings gives only their values, their warnings weren't printed. Such an ending may have a field, charge in its bands, next to no gap or rearranged atoms, as about half of those in a test of junctions did. Our DFT code often warns that a k-mesh, which is shifted off Γ, lacks the crystal's symmetry. For 107 bulk crystals with that warning, the HSE06 gaps were within 0.1 eV of VASP's. Its effect on the slabs is untested.", "warnings": ["The Fermi level has reached r²SCAN's own conduction band, whose carriers hold it back, so the barriers are less sure. The edges are read just behind the relaxed atoms.", "A negative barrier's size isn't reliable, since the edges were corrected after the charge had settled, and the k-mesh misses the band's extremum. It means that there is little or no barrier, and that the other is about the gap.", "The interface has rearranged, moving an atom of O in Ba₂PbO₄ by 2.2 Å. The work includes that, and another search could end elsewhere."]}, "run_times": ["structure search with the learned potential PET-MAD and D3 (144 atoms): 351 s on 16 vCPUs (AMD EPYC).", "r²SCAN+rVV10 potentials and edges of a bulk crystal in our DFT code (7 atoms): 9 s on 16 vCPUs (Intel Xeon).", "HSE06 band edges of a bulk crystal in our DFT code (7 atoms): 12 s on 16 vCPUs (Intel Xeon).", "r²SCAN+rVV10 relaxation of a slab in our DFT code, 7 runs (60 to 144 atoms): 63 to 607 s each on 16 vCPUs (AMD EPYC, Intel Xeon).", "r²SCAN+rVV10 single point of a slab in our DFT code, 7 runs (60 to 144 atoms): 55 to 1,074 s each on 16 vCPUs (AMD EPYC, Intel Xeon)."]}